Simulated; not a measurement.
{"formula": "PdZr6Cl15", "space_group": "Im-3m", "property": "Bader charges", "method": {"name": "r²SCAN+rVV10, with Bader's analysis of the density", "program": "our DFT code", "known_error": "In our tests on over 100 crystals, our DFT code's and VASP's mean charges of an element differed by 0.01 e in the median, and by about 0.3 e at most, in perchlorates, where our DFT code's match a calculation with all the electrons."}, "notes": ["A Bader charge is not an oxidation state: in a salt it's usually smaller, and in an alloy it also counts how the atoms share the space.", "Our own script averages the atoms' charges, and gives any maximum of the density on a bond between two like atoms of a non-metal or metalloid to those atoms.", "Electrons between the atoms, as in an electride, count as an atom's unless the density has a maximum there."], "structure": {"cell": {"a": 10.291}, "sites": [["Pd", "2a", 0, 0, 0], ["Zr", "12e", 0.2497, 0, 0], ["Cl", "6b", 0, 0.5, 0.5], ["Cl", "24h", 0, 0.2486, 0.2486]], "relaxed_in": "r²SCAN+rVV10", "starting_structure": "a guess, made by putting other elements into another crystal's structure, and relaxing or resizing it with learned potentials"}, "values": {"mean_charges_e": {"Pd": -2.24, "Zr": 2.09, "Cl": -0.69}, "mean_basin_volumes_Å3": {"Pd": 25.4, "Zr": 13.1, "Cl": 29.3}}, "ground_state": {"method": "r²SCAN+rVV10", "program": "our DFT code", "energy_above_hull_meV_per_atom": 47, "magnetic_order": "none"}, "notes_on_the_results": {"notes": ["The remaining notes are on the crystal's structure and ground state.", "The ground state's Fermi level lies about 0.2 eV above a gap of about 0.9 eV, with 1 electron between them for every 22 atoms."]}, "run_times": {"this_property": ["Our DFT code, r²SCAN+rVV10 single point with Bader charges (22 atoms, 6×6×6 k-mesh): 26 s on 16 vCPUs (Intel Xeon)."]}}